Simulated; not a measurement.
{"subject": "Diffusion of the O vacancy, at charge 0, along the (-101) twin boundary of HfO2 (monoclinic)", "series": ["Vacancies, alone or with a guest, diffusing along the (-101) twin boundary of HfO2 (monoclinic), in which the moving element or its charge changes", "Diffusion of the O vacancy, at charge 0, along grain boundaries of HfO2 (monoclinic), in which the boundary changes"], "method": "Plane-wave PAW r²SCAN, at a cutoff of 540 eV, with no spin–orbit coupling, zero-point energy, tunnelling or entropy. The periodic cell has 192 sites and one defect, 8.5 Å from its images. Its size is fixed, as are the atoms at its second boundary, 15.9 Å away. The perfect crystal's cell has 240 sites, and meshes that are about as dense. A learned potential proposed the defect's forms and the hops between them, some of several atoms at once, within about 4.5 Å of the boundary. An optimiser of ours then relaxed on r²SCAN's forces the forms that might be lowest, and the forms and saddles of the lowest routes, aiming at 0.03 eV/Å, on 3 k-points and with a Gaussian smearing of 0.01 eV. Those runs had no spin. Hops in which atoms pass from site to site in a ring round the cell were left out. Each relaxed hop was traced from end to end, in steps that move no atom by more than about 0.7 Å, so a short one may have no points but its ends and its top. No frequencies were calculated. Each energy is a single point on 3 k-points, with a search for lower electronic states, extrapolated from a smearing of 0.01 eV. In the hybrids that search is the program's lighter one. The other methods are such single points on r²SCAN's deciding structures, on 3 k-points, scaled to their own volume of HfO2: HSE06 (510 eV, lengths × 1), DD-PBE0 (510 eV, lengths × 1.001) and PBEsol (510 eV, lengths × 0.9974). Lengths, charges and moments are r²SCAN's. DD-PBE0 is a dielectric-dependent hybrid, whose share of exact exchange, 0.22, is one over r²SCAN's electronic permittivity of the host. Levels are means over the k-points, counted from the perfect crystal's valence edge. One with little share near the defect is the host's. A route is a chain of hops that carries the defect on without end, at least partly along the named direction, and its migration barrier is its highest point over that defect's lowest form. Of the host's atoms only O was sent from site to site, so forms and routes with antisites weren't sought, though any that turned up count. They could raise or lower the barrier. The clean boundary has the crystal's composition, and a strongly bound defect may mean that a real one doesn't. Each migration barrier counts from the lowest state in its own cell, so where the boundary binds the mover it can have a higher one than the crystal and still carry more.", "known_errors": "In random cases with a gap, a second search, twice as hard and on another potential, changed the easiest direction's value by 0.14 eV on average (10% of the mean value), and by over 0.1 eV in 2 of 12, and the other direction's by 0.05 eV on average (3% of the mean value), and by over 0.1 eV in 1 of 10. In tests, mostly of metals' grain boundaries, a new search in a cell of about twice the area changed the easiest direction's value by 0.15 eV on average (8% of the mean value), and by over 0.1 eV in 7 of 12, and the other direction's by 0.13 eV on average (6% of the mean value), and by over 0.1 eV in 3 of 11. One ordered boundary or interface at 0 K isn't a real one, which is more disordered and has many routes.", "lab_check": "This sort missed its lab check, of migration barriers in oxides. The mean error of r²SCAN was 2.69 eV for 6 measured activation energies, none in HfO₂ (75% of their size, with all of ours too low). Differences between movers in one oxide were off by 2.33 eV, or 166% of their measured size. A measured one can include the cost of forming the defect, which a migration barrier doesn't.", "clean_boundary": {"method": "r²SCAN", "crystal": "monoclinic", "disorientation_deg": 180.0, "energy_J_m2": 0.742, "excess_volume_A": 0.06, "roomiest_hole_radius_A": 2.21, "roomiest_hole_radius_in_the_bulk_A": 2.03, "repeat_in_coincidence_cells": 1, "found_by": "A search of 1,630 trials on interatomic potentials, ranked by the learned PET-MAD, varied the grains' slide, the boundary's number of atoms and its repeat, at the crystal's composition. r²SCAN relaxed the lowest candidates, and this is the lowest of those that ended soundly, or the simplest that ties with it."}, "gap_of_the_perfect_crystal_eV": {"r²SCAN": 4.59, "HSE06": 5.68, "DD-PBE0": 6.15, "PBEsol": 4.0}, "doubts": ["Some of these results are doubtful; see the notes after them."], "in_the_perfect_crystal": [{"defect": "the O vacancy", "searched": {"PET-MAD": {"starts": 10, "forms": 2, "paths": 21}, "r²SCAN": {"forms": 2, "paths": 1, "further_tops_looked_at": 2}}, "forms": [{"form": "A", "emptiest_O_site_before_it_was_emptied": {"neighbours_A": {"Hf": [2.14, 2.16, 2.24, 2.25]}, "next_atom_beyond_those_A": 2.53, "Voronoi_volume_A3": 12.2}, "nearest_atom_to_that_site_now_A": 2.13, "levels": {"r²SCAN": {"highest_filled": {"eV": 2.48, "share_near_the_defect": 0.87}, "lowest_empty": {"eV": 4.56, "share_near_the_defect": 0.3}}, "HSE06": {"highest_filled": {"eV": 2.89, "share_near_the_defect": 0.88}, "lowest_empty": {"eV": 5.64, "share_near_the_defect": 0.34}}}, "over_the_lowest_form_eV": {"r²SCAN": 0.0}}, {"form": "B", "emptiest_O_site_before_it_was_emptied": {"neighbours_A": {"Hf": [2.04, 2.05, 2.14]}, "next_atom_beyond_those_A": 2.53, "Voronoi_volume_A3": 13.2}, "nearest_atom_to_that_site_now_A": 1.97, "levels": {"r²SCAN": {"highest_filled": {"eV": 3.01, "share_near_the_defect": 0.87}, "lowest_empty": {"eV": 4.75, "share_near_the_defect": 0.04}}}, "over_the_lowest_form_eV": {"r²SCAN": 0.08}}], "main_hops": [{"hop": 1, "between_forms": ["B", "B"], "atoms_that_move_A": [["O", 2.69]], "O_at_the_top": {"neighbours_A": {"Hf": [1.97, 2.22, 2.34]}, "next_atom_beyond_those_A": 2.64, "Voronoi_volume_A3": 14.1, "Bader_charge_e": -1.49, "moment_muB": 0.01}, "levels": {"r²SCAN": {"highest_filled": {"eV": 3.35, "share_near_the_defect": 0.87}, "lowest_empty": {"eV": 4.5, "share_near_the_defect": 0.75}}, "HSE06": {"highest_filled": {"eV": 3.92, "share_near_the_defect": 0.88}, "lowest_empty": {"eV": 5.53, "share_near_the_defect": 0.77}}}, "top_over_its_two_ends_eV": {"r²SCAN": [1.87, 1.87]}, "top_over_the_lowest_form_eV": {"r²SCAN": 1.95}}], "lowest_route_in_any_direction": {"hops_in_a_repeat": 2, "repeat_A": 5.29, "highest_hop": 1, "migration_barrier_eV": {"r²SCAN": 1.95, "HSE06": 2.09, "DD-PBE0": 2.08, "PBEsol": 1.78}}}], "at_the_boundary": [{"defect": "the O vacancy", "searched": {"PET-MAD": {"starts": 41, "forms": 8, "paths": 82}, "r²SCAN": {"forms": 9, "paths": 15, "further_tops_looked_at": 43}}, "forms": [{"form": "A", "emptiest_O_site_before_it_was_emptied": {"height_A": 2.09, "neighbours_A": {"Hf": [2.13, 2.15, 2.25, 2.25], "O": [2.52, 2.56, 2.56, 2.62, 2.67]}, "next_atom_beyond_those_A": 3.01, "Voronoi_volume_A3": 12.3}, "nearest_atom_to_that_site_now_A": 2.1, "levels": {"r²SCAN": {"highest_filled": {"eV": 2.56, "share_near_the_defect": 0.87}, "lowest_empty": {"eV": 4.51, "share_near_the_defect": 0.55}}, "HSE06": {"highest_filled": {"eV": 2.98, "share_near_the_defect": 0.88}, "lowest_empty": {"eV": 5.59, "share_near_the_defect": 0.57}}}, "over_the_lowest_form_eV": {"r²SCAN": 0.0}}, {"form": "B", "emptiest_O_site_before_it_was_emptied": {"height_A": 1.89, "neighbours_A": {"Hf": [2.15, 2.16, 2.23, 2.24]}, "next_atom_beyond_those_A": 2.5, "Voronoi_volume_A3": 12.3}, "nearest_atom_to_that_site_now_A": 2.13, "levels": {"r²SCAN": {"highest_filled": {"eV": 2.52, "share_near_the_defect": 0.86}, "lowest_empty": {"eV": 4.6, "share_near_the_defect": 0.37}}}, "over_the_lowest_form_eV": {"r²SCAN": 0.08}}, {"form": "C", "emptiest_O_site_before_it_was_emptied": {"height_A": 4.11, "neighbours_A": {"Hf": [2.17, 2.2, 2.22, 2.26]}, "next_atom_beyond_those_A": 2.5, "Voronoi_volume_A3": 12.3}, "nearest_atom_to_that_site_now_A": 2.16, "levels": {"r²SCAN": {"highest_filled": {"eV": 2.71, "share_near_the_defect": 0.87}, "lowest_empty": {"eV": 4.54, "share_near_the_defect": 0.53}}}, "over_the_lowest_form_eV": {"r²SCAN": 0.1}}, {"form": "D", "emptiest_O_site_before_it_was_emptied": {"height_A": 1.24, "neighbours_A": {"Hf": [2.04, 2.08, 2.08]}, "next_atom_beyond_those_A": 2.56, "Voronoi_volume_A3": 13.0}, "nearest_atom_to_that_site_now_A": 1.96, "levels": {"r²SCAN": {"highest_filled": {"eV": 2.93, "share_near_the_defect": 0.86}, "lowest_empty": {"eV": 4.61, "share_near_the_defect": 0.45}}}, "over_the_lowest_form_eV": {"r²SCAN": 0.11}}, {"form": "E", "emptiest_O_site_before_it_was_emptied": {"height_A": 0.32, "neighbours_A": {"Hf": [2.18, 2.22, 2.26, 2.28]}, "next_atom_beyond_those_A": 2.59, "Voronoi_volume_A3": 13.0}, "nearest_atom_to_that_site_now_A": 2.18, "levels": {"r²SCAN": {"highest_filled": {"eV": 2.5, "share_near_the_defect": 0.87}, "lowest_empty": {"eV": 4.37, "share_near_the_defect": 0.57}}}, "over_the_lowest_form_eV": {"r²SCAN": 0.15}}, {"form": "F", "emptiest_O_site_before_it_was_emptied": {"height_A": 3.19, "neighbours_A": {"Hf": [2.05, 2.11, 2.11]}, "next_atom_beyond_those_A": 2.5, "Voronoi_volume_A3": 12.9}, "nearest_atom_to_that_site_now_A": 2.03, "levels": {"r²SCAN": {"highest_filled": {"eV": 3.34, "share_near_the_defect": 0.86}, "lowest_empty": {"eV": 4.64, "share_near_the_defect": 0.25}}}, "over_the_lowest_form_eV": {"r²SCAN": 0.16}}, {"form": "G", "emptiest_O_site_before_it_was_emptied": {"height_A": 2.84, "neighbours_A": {"Hf": [2.05, 2.08, 2.09]}, "next_atom_beyond_those_A": 2.5, "Voronoi_volume_A3": 13.2}, "nearest_atom_to_that_site_now_A": 1.98, "levels": {"r²SCAN": {"highest_filled": {"eV": 2.94, "share_near_the_defect": 0.87}, "lowest_empty": {"eV": 4.57, "share_near_the_defect": 0.47}}}, "over_the_lowest_form_eV": {"r²SCAN": 0.2}}, {"form": "H", "emptiest_O_site_before_it_was_emptied": {"height_A": 0.55, "neighbours_A": {"Hf": [2.05, 2.09, 2.14]}, "next_atom_beyond_those_A": 2.52, "Voronoi_volume_A3": 12.4}, "nearest_atom_to_that_site_now_A": 2.02, "levels": {"r²SCAN": {"highest_filled": {"eV": 3.51, "share_near_the_defect": 0.84}, "lowest_empty": {"eV": 4.66, "share_near_the_defect": 0.2}}}, "over_the_lowest_form_eV": {"r²SCAN": 0.21}}], "main_hops": [{"hop": 1, "between_forms": ["D", "F"], "atoms_that_move_A": [["O", 2.47]], "O_at_the_top": {"height_A": 1.85, "neighbours_A": {"Hf": [2.04, 2.16, 2.22]}, "next_atom_beyond_those_A": 2.6, "Voronoi_volume_A3": 14.0, "Bader_charge_e": -1.46, "moment_muB": 0.03}, "levels": {"r²SCAN": {"highest_filled": {"eV": 3.7, "share_near_the_defect": 0.84}, "lowest_empty": {"eV": 4.46, "share_near_the_defect": 0.68}}}, "top_over_its_two_ends_eV": {"r²SCAN": [1.26, 1.2]}, "top_over_the_lowest_form_eV": {"r²SCAN": 1.36}}, {"hop": 2, "between_forms": ["H", "B"], "atoms_that_move_A": [["O", 2.57]], "O_at_the_top": {"height_A": 1.16, "neighbours_A": {"Hf": [2.02, 2.09, 2.3]}, "next_atom_beyond_those_A": 2.56, "Voronoi_volume_A3": 14.1, "Bader_charge_e": -1.41}, "levels": {"r²SCAN": {"highest_filled": {"eV": 3.94, "share_near_the_defect": 0.81}, "lowest_empty": {"eV": 4.65, "share_near_the_defect": 0.09}}}, "top_over_its_two_ends_eV": {"r²SCAN": [1.44, 1.58]}, "top_over_the_lowest_form_eV": {"r²SCAN": 1.65}}, {"hop": 3, "between_forms": ["F", "B"], "atoms_that_move_A": [["O", 2.36]], "O_at_the_top": {"height_A": 2.3, "neighbours_A": {"Hf": [2.0, 2.01, 2.29]}, "next_atom_beyond_those_A": 2.62, "Voronoi_volume_A3": 14.7, "Bader_charge_e": -1.39}, "levels": {"r²SCAN": {"highest_filled": {"eV": 3.59, "share_near_the_defect": 0.73}, "lowest_empty": {"eV": 4.61, "share_near_the_defect": 0.1}}}, "top_over_its_two_ends_eV": {"r²SCAN": [1.55, 1.63]}, "top_over_the_lowest_form_eV": {"r²SCAN": 1.71}}, {"hop": 4, "between_forms": ["D", "H"], "atoms_that_move_A": [["O", 2.38]], "O_at_the_top": {"height_A": 0.34, "neighbours_A": {"Hf": [2.0, 2.15, 2.3], "O": [2.47, 2.54]}, "next_atom_beyond_those_A": 2.73, "Voronoi_volume_A3": 14.4, "Bader_charge_e": -1.46}, "levels": {"r²SCAN": {"highest_filled": {"eV": 3.9, "share_near_the_defect": 0.67}, "lowest_empty": {"eV": 4.58, "share_near_the_defect": 0.54}}, "HSE06": {"highest_filled": {"eV": 4.63, "share_near_the_defect": 0.75}, "lowest_empty": {"eV": 5.61, "share_near_the_defect": 0.59}}}, "top_over_its_two_ends_eV": {"r²SCAN": [1.69, 1.59]}, "top_over_the_lowest_form_eV": {"r²SCAN": 1.8}}, {"hop": 5, "between_forms": ["E", "H"], "atoms_that_move_A": [["O", 2.53]], "O_at_the_top": {"height_A": 0.35, "neighbours_A": {"Hf": [1.95, 1.98]}, "next_atom_beyond_those_A": 2.37, "Voronoi_volume_A3": 15.0, "Bader_charge_e": -1.37}, "levels": {"r²SCAN": {"highest_filled": {"eV": 3.79, "share_near_the_defect": 0.74}, "lowest_empty": {"eV": 4.61, "share_near_the_defect": 0.38}}, "HSE06": {"highest_filled": {"eV": 4.43, "share_near_the_defect": 0.76}, "lowest_empty": {"eV": 5.73, "share_near_the_defect": 0.39}}}, "top_over_its_two_ends_eV": {"r²SCAN": [1.81, 1.75]}, "top_over_the_lowest_form_eV": {"r²SCAN": 1.96}}, {"hop": 6, "between_forms": ["E", "H"], "atoms_that_move_A": [["O", 3.0]], "O_at_the_top": {"height_A": 0.04, "neighbours_A": {"Hf": [1.93, 2.1]}, "next_atom_beyond_those_A": 2.5, "Voronoi_volume_A3": 14.2, "Bader_charge_e": -1.35}, "levels": {"r²SCAN": {"highest_filled": {"eV": 3.29, "share_near_the_defect": 0.82}, "lowest_empty": {"eV": 4.42, "share_near_the_defect": 0.68}}, "HSE06": {"highest_filled": {"eV": 3.82, "share_near_the_defect": 0.83}, "lowest_empty": {"eV": 5.5, "share_near_the_defect": 0.69}}}, "top_over_its_two_ends_eV": {"r²SCAN": [1.84, 1.78]}, "top_over_the_lowest_form_eV": {"r²SCAN": 1.99}}], "lowest_route_along_[010]": {"hops_in_a_repeat": 2, "repeat_A": {"[010]": 5.18, "[-10-1]": 0.0}, "highest_hop": 6, "migration_barrier_eV": {"r²SCAN": 1.99, "HSE06": 2.06, "DD-PBE0": 2.05, "PBEsol": 1.87}}, "lowest_route_along_[-10-1]": {"hops_in_a_repeat": 4, "repeat_A": {"[010]": 0.0, "[-10-1]": 6.73}, "highest_hop": 4, "migration_barrier_eV": {"r²SCAN": 1.8, "HSE06": 1.98, "DD-PBE0": 1.98, "PBEsol": 1.48}}}], "result": {"in the perfect crystal": {"migration_barrier_eV": {"r²SCAN": 1.95, "HSE06": 2.09, "DD-PBE0": 2.08, "PBEsol": 1.78}}, "along [010]": {"migration_barrier_eV": {"r²SCAN": 1.99, "HSE06": 2.06, "DD-PBE0": 2.05, "PBEsol": 1.87}}, "along [-10-1]": {"migration_barrier_eV": {"r²SCAN": 1.8, "HSE06": 1.98, "DD-PBE0": 1.98, "PBEsol": 1.48}}, "segregation_energy_eV_negative_if_bound": {"r²SCAN": -0.17, "HSE06": -0.16, "DD-PBE0": -0.16, "PBEsol": -0.16}, "easiest_top_over_the_lowest_state_in_the_perfect_crystal_eV": {"r²SCAN": 1.63, "HSE06": 1.82, "DD-PBE0": 1.82, "PBEsol": 1.31}, "easiest_direction_less_the_perfect_crystal_eV": {"r²SCAN": -0.15, "HSE06": -0.11, "DD-PBE0": -0.11, "PBEsol": -0.31}, "agreement": "The methods agree on the sign. In r²SCAN, HSE06, DD-PBE0 and PBEsol the migration barrier is lower along the boundary. They span 0.20 eV, or 65% of the largest.", "with_the_segregation_energy_counted": {"about": "That difference plus the segregation energy is the change in the activation energy of the flux that this defect carries, while it's dilute and in equilibrium with the perfect crystal. A strongly bound one soon fills its sites, and then gains less. Another defect may carry more.", "easiest_direction_less_the_perfect_crystal_eV": {"r²SCAN": -0.32, "HSE06": -0.27, "DD-PBE0": -0.27, "PBEsol": -0.47}, "agreement": "The methods agree on the sign. In r²SCAN, HSE06, DD-PBE0 and PBEsol that flux has a lower activation energy along the boundary. They span 0.20 eV, or 43% of the largest."}, "log10_rates": {"about": "The common logarithm of (kT/h) exp(−E/kT), per second, with that migration barrier as E. The prefactor is assumed, and entropies and correlation are left out, so it may be off by a few powers of ten. It's for a defect that is already there.", "at_400_C": {"easiest direction": {"r²SCAN": -0.3, "HSE06": -1.7, "DD-PBE0": -1.7, "PBEsol": 2.1, "spread": 3.8}, "perfect crystal": {"r²SCAN": -1.5, "HSE06": -2.5, "DD-PBE0": -2.4, "PBEsol": -0.2, "spread": 2.3}}, "at_1000_C": {"easiest direction": {"r²SCAN": 6.3, "HSE06": 5.6, "DD-PBE0": 5.6, "PBEsol": 7.6, "spread": 2.0}, "perfect crystal": {"r²SCAN": 5.7, "HSE06": 5.2, "DD-PBE0": 5.2, "PBEsol": 6.4, "spread": 1.2}}}}, "structures": {"of": "the O vacancy, at the boundary, relaxed in r²SCAN", "cell_A": [[5.1817, 6.7285, 0.0], [-5.1817, 6.7285, 0.0], [-0.0167, 0.0, 31.8787]], "boundary_at_z_A": 15.94, "symbols": "Hf Hf Hf Hf Hf Hf Hf Hf O O O O O O O O O O O O O O O O Hf Hf Hf Hf Hf Hf Hf Hf Hf Hf Hf Hf Hf Hf Hf Hf Hf Hf Hf Hf Hf Hf Hf Hf Hf Hf Hf Hf Hf Hf Hf Hf Hf Hf Hf Hf Hf Hf Hf Hf Hf Hf Hf Hf Hf Hf Hf Hf Hf Hf Hf Hf Hf Hf Hf Hf O O O O O O O O O O O O O O O O O O O O O O O O O O O O O O O O O O O O O O O O O O O O O O O O O O O O O O O O O O O O O O O O O O O O O O O O O O O O O O O O O O O O O O O O O O O O O O O O O O O O O O O O O O O O O O O", "lowest_form_A": [[0.21, 5.35, 0.28], [2.77, 0.28, 1.68], [2.4, 3.64, 30.2], [4.97, 1.99, 31.6], [0.21, 12.08, 0.28], [2.77, 7.01, 1.68], [2.4, 10.37, 30.2], [4.97, 8.72, 31.6], [1.34, 3.4, 0.32], [1.04, 0.57, 0.55], [3.63, 2.12, 1.24], [3.86, 5.07, 1.89], [1.31, 1.71, 29.99], [1.54, 5.49, 30.64], [4.13, 3.94, 31.33], [3.83, 0.04, 31.56], [1.34, 10.13, 0.32], [1.04, 7.3, 0.55], [3.63, 8.85, 1.24], [3.86, 11.8, 1.89], [1.31, 8.43, 29.99], [1.54, 12.22, 30.64], [4.13, 10.67, 31.33], [3.83, 6.77, 31.56], [2.44, 3.5, 2.25], [4.97, 5.26, 3.73], [0.22, 1.75, 4.25], [2.8, 3.49, 5.71], [2.38, 0.01, 6.25], [4.97, 1.74, 7.71], [0.22, 4.97, 8.24], [2.8, 6.71, 9.7], [2.37, 3.22, 10.24], [4.97, 4.96, 11.7], [0.22, 1.46, 12.2], [2.78, 3.21, 13.71], [2.4, 6.44, 14.26], [4.96, 1.42, 15.63], [0.2, 4.76, 16.21], [2.76, 3.09, 17.62], [2.42, 6.61, 18.18], [4.95, 4.84, 19.67], [0.2, 1.62, 20.19], [2.79, 6.6, 21.64], [2.37, 3.36, 22.19], [4.96, 1.62, 23.64], [0.2, 5.12, 24.17], [2.79, 3.38, 25.62], [2.37, 0.14, 26.17], [4.96, 5.12, 27.62], [0.21, 1.9, 28.15], [2.74, 0.13, 29.62], [2.44, 10.22, 2.26], [4.97, 11.99, 3.73], [0.22, 8.48, 4.25], [2.8, 10.22, 5.71], [2.38, 6.73, 6.25], [4.97, 8.47, 7.71], [0.22, 11.7, 8.24], [2.8, 13.44, 9.69], [2.39, 9.95, 10.23], [4.97, 11.69, 11.69], [0.22, 8.18, 12.21], [2.75, 9.95, 13.68], [2.4, 13.16, 14.26], [4.98, 8.11, 15.66], [0.2, 11.48, 16.23], [2.76, 9.83, 17.61], [2.42, 13.34, 18.19], [4.95, 11.57, 19.66], [0.21, 8.35, 20.18], [2.79, 13.33, 21.64], [2.37, 10.09, 22.19], [4.96, 8.35, 23.64], [0.2, 11.85, 24.17], [2.79, 10.11, 25.62], [2.37, 6.87, 26.17], [4.96, 11.85, 27.62], [0.21, 8.63, 28.15], [2.74, 6.86, 29.62], [1.32, 5.33, 2.1], [1.69, 1.63, 2.84], [4.25, 0.44, 3.19], [3.92, 3.28, 3.84], [1.28, 3.74, 4.11], [0.94, 6.56, 4.82], [3.52, 5.42, 5.15], [3.86, 1.51, 5.86], [1.33, 1.98, 6.1], [1.69, 4.8, 6.84], [4.28, 3.67, 7.12], [3.92, 6.48, 7.87], [1.26, 0.23, 8.08], [0.91, 3.05, 8.83], [3.5, 1.91, 9.12], [3.86, 4.71, 9.87], [1.33, 5.2, 10.08], [1.66, 1.3, 10.78], [4.22, 0.15, 11.15], [3.89, 2.92, 11.9], [1.25, 3.43, 12.09], [0.94, 6.27, 12.75], [3.5, 5.09, 13.1], [1.41, 1.63, 14.03], [1.56, 4.61, 14.7], [4.15, 6.16, 15.38], [3.84, 3.33, 15.62], [1.35, 6.69, 16.26], [1.03, 2.8, 16.47], [3.6, 1.25, 17.16], [3.85, 5.03, 17.83], [1.31, 4.77, 18.03], [1.67, 1.75, 18.78], [4.24, 2.93, 19.12], [3.91, 0.09, 19.77], [1.26, 6.36, 20.04], [0.92, 3.54, 20.76], [3.5, 4.68, 21.08], [3.84, 1.85, 21.8], [1.32, 1.39, 22.03], [1.68, 5.3, 22.78], [4.28, 6.42, 23.04], [3.91, 3.61, 23.79], [1.25, 3.13, 24.02], [0.88, 0.32, 24.77], [3.48, 1.44, 25.04], [3.84, 5.36, 25.78], [1.32, 4.89, 26.02], [1.66, 2.06, 26.73], [4.23, 3.2, 27.06], [3.9, 0.38, 27.77], [1.25, 6.65, 28.04], [0.93, 3.81, 28.69], [3.48, 5.0, 29.04], [3.85, 1.97, 29.78], [1.32, 12.06, 2.09], [1.69, 8.36, 2.84], [4.24, 7.17, 3.19], [3.92, 10.01, 3.84], [1.28, 10.47, 4.11], [0.94, 13.29, 4.82], [3.51, 12.14, 5.15], [3.86, 8.24, 5.87], [1.33, 8.71, 6.1], [1.69, 11.53, 6.84], [4.29, 10.4, 7.11], [3.92, 13.21, 7.86], [1.26, 6.96, 8.08], [0.9, 9.77, 8.83], [3.49, 8.64, 9.1], [3.86, 11.46, 9.84], [1.34, 11.93, 10.08], [1.68, 8.03, 10.79], [4.25, 6.89, 11.12], [3.9, 9.7, 11.83], [1.25, 10.17, 12.09], [0.94, 13.01, 12.74], [3.49, 11.81, 13.1], [3.89, 8.14, 13.85], [1.32, 8.37, 14.04], [1.54, 11.33, 14.7], [4.17, 12.95, 15.31], [3.84, 10.08, 15.61], [1.33, 13.42, 16.26], [1.04, 9.54, 16.48], [3.63, 7.98, 17.17], [3.85, 11.78, 17.8], [1.32, 11.5, 18.04], [1.68, 8.48, 18.77], [4.24, 9.67, 19.11], [3.91, 6.82, 19.78], [1.26, 13.1, 20.05], [0.93, 10.27, 20.76], [3.49, 11.41, 21.08], [3.84, 8.58, 21.8], [1.32, 8.11, 22.03], [1.68, 12.03, 22.78], [4.28, 13.15, 23.04], [3.91, 10.34, 23.79], [1.25, 9.86, 24.02], [0.88, 7.05, 24.77], [3.48, 8.17, 25.04], [3.84, 12.09, 25.78], [1.32, 11.62, 26.01], [1.66, 8.79, 26.73], [4.23, 9.93, 27.06], [3.9, 7.11, 27.77], [1.25, 13.38, 28.04], [0.93, 10.54, 28.69], [3.48, 11.72, 29.04], [3.85, 8.7, 29.78]], "top_of_the_easiest_route_A": [[0.21, 5.35, 0.28], [2.77, 0.28, 1.68], [2.4, 3.64, 30.2], [4.97, 1.99, 31.6], [0.21, 12.08, 0.28], [2.77, 7.01, 1.68], [2.4, 10.37, 30.2], [4.97, 8.72, 31.6], [1.34, 3.4, 0.32], [1.04, 0.57, 0.55], [3.63, 2.12, 1.24], [3.86, 5.07, 1.89], [1.31, 1.71, 29.99], [1.54, 5.49, 30.64], [4.13, 3.94, 31.33], [3.83, 0.04, 31.56], [1.34, 10.13, 0.32], [1.04, 7.3, 0.55], [3.63, 8.85, 1.24], [3.86, 11.8, 1.89], [1.31, 8.43, 29.99], [1.54, 12.22, 30.64], [4.13, 10.67, 31.33], [3.83, 6.77, 31.56], [2.43, 3.5, 2.26], [4.96, 5.26, 3.73], [0.21, 1.75, 4.26], [2.79, 3.49, 5.71], [2.38, -0.0, 6.26], [4.95, 1.73, 7.71], [0.21, 4.96, 8.25], [2.78, 6.69, 9.69], [2.38, 3.2, 10.27], [4.91, 4.93, 11.72], [0.2, 1.42, 12.2], [2.73, 3.14, 13.81], [2.48, 6.54, 14.26], [5.04, 1.38, 15.66], [0.09, 4.69, 16.22], [2.79, 3.17, 17.54], [2.42, 6.59, 18.16], [4.97, 4.86, 19.63], [0.22, 1.65, 20.17], [2.8, 6.62, 21.62], [2.39, 3.38, 22.17], [4.97, 1.64, 23.62], [0.22, 5.13, 24.16], [2.8, 3.39, 25.62], [2.38, 0.15, 26.16], [4.96, 5.13, 27.62], [0.21, 1.91, 28.14], [2.74, 0.13, 29.62], [2.43, 10.22, 2.26], [4.96, 11.99, 3.73], [0.21, 8.48, 4.26], [2.79, 10.22, 5.71], [2.38, 6.73, 6.26], [4.96, 8.46, 7.72], [0.21, 11.69, 8.25], [2.8, 13.41, 9.7], [2.37, 9.95, 10.24], [4.98, 11.67, 11.71], [0.2, 8.18, 12.22], [2.75, 9.96, 13.64], [2.43, 13.17, 14.23], [4.99, 8.12, 15.65], [0.28, 11.47, 16.21], [2.88, 9.82, 17.61], [2.42, 13.38, 18.16], [4.97, 11.58, 19.65], [0.22, 8.37, 20.15], [2.81, 13.36, 21.63], [2.39, 10.11, 22.16], [4.97, 8.36, 23.62], [0.22, 11.86, 24.16], [2.8, 10.12, 25.61], [2.38, 6.88, 26.16], [4.96, 11.86, 27.62], [0.21, 8.64, 28.14], [2.74, 6.86, 29.62], [1.32, 5.33, 2.1], [1.69, 1.63, 2.84], [4.24, 0.44, 3.19], [3.92, 3.28, 3.85], [1.27, 3.74, 4.11], [0.94, 6.56, 4.82], [3.51, 5.41, 5.16], [3.84, 1.5, 5.87], [1.32, 1.98, 6.11], [1.68, 4.79, 6.85], [4.27, 3.66, 7.12], [3.92, 6.47, 7.87], [1.26, 0.22, 8.09], [0.88, 3.03, 8.86], [3.48, 1.9, 9.12], [3.83, 4.71, 9.85], [1.32, 5.19, 10.11], [1.67, 1.27, 10.82], [4.28, 0.14, 11.11], [3.9, 2.95, 11.85], [1.25, 3.42, 12.17], [0.89, 6.21, 12.91], [3.36, 5.02, 13.18], [3.85, 1.38, 13.85], [1.3, 1.57, 14.01], [4.2, 6.17, 15.37], [4.06, 3.34, 15.52], [1.4, 6.61, 16.16], [1.6, 3.53, 15.6], [3.62, 1.31, 17.12], [3.86, 5.05, 17.78], [1.32, 4.71, 18.04], [1.58, 1.82, 18.59], [4.23, 2.96, 19.07], [3.91, 0.14, 19.76], [1.26, 6.36, 20.03], [0.96, 3.54, 20.73], [3.52, 4.7, 21.07], [3.86, 1.88, 21.78], [1.33, 1.4, 22.02], [1.69, 5.31, 22.75], [4.28, 6.44, 23.04], [3.92, 3.62, 23.79], [1.26, 3.15, 24.01], [0.9, 0.33, 24.75], [3.5, 1.46, 25.03], [3.85, 5.37, 25.77], [1.32, 4.9, 26.01], [1.67, 2.07, 26.72], [4.23, 3.21, 27.06], [3.9, 0.38, 27.77], [1.26, 6.66, 28.03], [0.93, 3.81, 28.69], [3.48, 5.0, 29.04], [3.85, 1.97, 29.78], [1.32, 12.06, 2.1], [1.69, 8.36, 2.84], [4.24, 7.17, 3.19], [3.92, 10.0, 3.85], [1.27, 10.46, 4.11], [0.94, 13.29, 4.82], [3.51, 12.14, 5.16], [3.85, 8.24, 5.87], [1.32, 8.7, 6.11], [1.68, 11.52, 6.85], [4.28, 10.39, 7.12], [3.92, 13.2, 7.87], [1.25, 6.95, 8.1], [0.89, 9.76, 8.84], [3.48, 8.63, 9.12], [3.84, 11.45, 9.85], [1.3, 11.92, 10.09], [1.68, 8.0, 10.83], [4.19, 6.85, 11.15], [3.91, 9.7, 11.83], [1.23, 10.16, 12.07], [0.86, 12.96, 12.77], [3.44, 11.85, 13.02], [3.83, 8.07, 13.82], [1.32, 8.41, 14.03], [1.62, 11.34, 14.72], [4.12, 12.9, 15.4], [3.96, 10.07, 15.36], [1.36, 13.5, 16.25], [1.14, 9.5, 16.48], [3.59, 7.94, 17.1], [3.85, 11.82, 17.82], [1.34, 11.53, 18.02], [1.71, 8.45, 18.76], [4.18, 9.67, 19.2], [3.92, 6.82, 19.74], [1.29, 13.16, 20.0], [0.95, 10.29, 20.71], [3.52, 11.45, 21.08], [3.86, 8.59, 21.79], [1.33, 8.13, 22.0], [1.68, 12.04, 22.74], [4.28, 13.18, 23.04], [3.92, 10.35, 23.78], [1.27, 9.88, 24.0], [0.91, 7.06, 24.75], [3.5, 8.18, 25.04], [3.85, 12.1, 25.77], [1.33, 11.62, 26.0], [1.66, 8.8, 26.72], [4.24, 9.94, 27.06], [3.9, 7.11, 27.77], [1.26, 13.38, 28.03], [0.93, 10.54, 28.69], [3.48, 11.73, 29.04], [3.85, 8.7, 29.78]]}, "notes_on_the_results": {"doubts": ["For the O vacancy, in the perfect crystal: the final single point at its highest point in any direction is magnetic, which lowers it by 0.13 eV in r²SCAN, 0.20 eV in HSE06 and 0.21 eV in DD-PBE0, and it wasn't relaxed in that state."]}, "run_times": ["search for forms and paths on the learned potential PET-MAD, 2 runs (191 atoms): 1 to 945 s each on 16 vCPUs (AMD EPYC 9755, Intel Xeon).", "r²SCAN relaxations of forms, paths and saddles in the DFT code, 29 runs (191 to 239 atoms): 217 to 9,724 s each on 16 vCPUs (AMD EPYC, AMD EPYC 9755, Intel Xeon, Intel Xeon 6975P-C, Intel Xeon Platinum 8488C).", "search for forms and paths on the learned potential PET-MAD, 20 runs (191 to 239 atoms): 1 to 1,315 s each on 8 vCPUs (AMD EPYC, AMD EPYC 9755, Intel Xeon).", "r²SCAN relaxations of forms, paths and saddles in the DFT code, 29 runs (191 atoms): 17 to 176 s each on one H100.", "force constants on the learned potential PET-MAD, from which DFT's optimiser starts (191 atoms): 67 s on 8 vCPUs (AMD EPYC 9755).", "r²SCAN single point, with a search for lower electronic states, in the DFT code, 19 runs (191 to 240 atoms): 26 to 91 s each on one H100.", "HSE06 stresses of the perfect crystal, for its lattice, in the DFT code (12 atoms): 42 s on 16 vCPUs (AMD EPYC).", "HSE06 single point, with a search for lower electronic states, in the DFT code, 6 runs (191 to 239 atoms): 88 to 441 s each on one H100.", "r²SCAN electronic permittivity of the perfect crystal (12 atoms): 29 s on 16 vCPUs (AMD EPYC).", "DD-PBE0 stresses of the perfect crystal, for its lattice, in the DFT code (12 atoms): 34 s on 16 vCPUs (AMD EPYC).", "DD-PBE0 single point, with a search for lower electronic states, in the DFT code, 6 runs (191 to 239 atoms): 98 to 563 s each on one H100.", "PBEsol stresses of the perfect crystal, for its lattice, in the DFT code (12 atoms): 10 s on 16 vCPUs (AMD EPYC).", "PBEsol single point, with a search for lower electronic states, in the DFT code, 7 runs (191 to 239 atoms): 16 to 78 s each on one H100.", "HSE06 single point, with a search for lower electronic states, in the DFT code, 2 runs (192 to 240 atoms): 72 to 86 s each on one H200.", "DD-PBE0 single point, with a search for lower electronic states, in the DFT code, 2 runs (192 to 240 atoms): 82 to 99 s each on one H200.", "r²SCAN band edges of the perfect crystal (12 atoms): 5 s on 16 vCPUs (AMD EPYC).", "HSE06 band edges of the perfect crystal (12 atoms): 14 s on 16 vCPUs (AMD EPYC).", "DD-PBE0 band edges of the perfect crystal (12 atoms): 16 s on 16 vCPUs (AMD EPYC).", "PBEsol band edges of the perfect crystal (12 atoms): 4 s on 16 vCPUs (AMD EPYC).", "PBEsol single point, with a search for lower electronic states, in the DFT code (240 atoms): 21 s on one H200."]}